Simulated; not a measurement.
{"material": "Pnma MoGe₂(101) on Fd-3m Gd₂Ti₂O₇(110)", "family": "metals on semiconductors and insulators", "design": {"substrate": "Gd2Ti2O7", "film": "MoGe2", "fit": 1}, "method": "One abrupt interface between two stoichiometric slabs in vacuum, at 0 K, with the film strained to the substrate. Indices are on the axes of each space group's standard setting. Each crystal was relaxed beforehand in r²SCAN+rVV10 in VASP. The learned potential PET-MAD ranked its faces and endings, and with D3 chose the arrangement, and but for magnetic metals and some other magnets set the film's thinning and inner displacements and each slab's far face, which DFT holds as they are. r²SCAN+rVV10 in our DFT code (PAW, 480 eV, dipole correction) relaxed up to 6 Å on each side of the interface, and the same atoms of each slab alone, for up to three pairs of endings. The values are those of the pair with the highest work of separation less the cost of its two cuts, which is the potential's less what the bare slabs gain in DFT. Band edges are those of the unstrained bulk crystals in HSE06, plus any spin–orbit shift from r²SCAN in VASP, lined up by the atoms' potentials in each slab's middle, and followed to the interface along any field there.", "check_against_measurements": {"summary": "The barriers were compared with published measurements on 249 pairs, whatever face was measured and with a pair's two barriers related by its measured gap, and were 0.45 eV off for electrons and 0.53 for holes (root mean square), with the largest misses on wide gaps. Their differences between two substrates under one metal beat predicting none, though for electrons only narrowly without the gaps of over 5 eV, but those between two metals on one substrate didn't: they were 0.44 eV off against 0.38, though 70% of those measured at 0.2 eV or more had the right sign. The works were compared with those of 62 pairs, mostly from liquid drops on ceramics or glass and then raised by 28% (the median by which the solid metals' calculated surface energies exceed their liquids' measured surface tensions), and were 0.76 J/m² too high on average, most of all on nitrides, SiC and diamond, and their differences were worse than predicting none (1.04 against 0.54 J/m²). The dipole is unchecked. Where two metals' barriers were calculated to differ by 0.65 eV or more, the measured difference was typically a third of that, so a ranking of metals is the calculation's, and may not hold in real contacts. The 25 electron barriers that were calculated at 0.6 eV or less, with 1.5 eV or more for holes, were 0.5 eV too low on average. About a fifth of the library was added after this comparison: most of its magnets, ordered alloys and semimetals, every crystal of over 24 atoms, and those with Pr, Nd or a noble gas. Eleven electron barriers with those metals, seven of them Cr's, were then 0.77 eV off, or 0.43 without Cr on BN, which was 2.2 eV too low. Three more were stopped unfinished.", "properties": {"electron barrier": {"bar": "missed, with an error in a change of substrate of 0.63 eV, against a bar of 0.40 and 1.31 for predicting no change", "least_change_taken_as_resolved": "0.65 eV"}, "hole barrier": {"bar": "missed, with an error in a change of substrate of 0.80 eV, against a bar of 0.40 and 1.71 for predicting no change", "least_change_taken_as_resolved": "0.8 eV"}}, "failed": {"a barrier's change between two metals on one substrate": "an error of 0.44 eV, against a bar of 0.40 and 0.38 for predicting no change", "work of separation": "an error in a change of 1.04 J/m², against a bar of 0.45 and 0.54 for predicting no change"}}, "known_limit": "Against measurements of liquid metals on crystals with a gap, this method's works of separation did worse than predicting no change. They are those of ideal, clean faces, and can be many times the measured ones, above all on diamond, SiC and nitrides. Where our DFT code holds a lanthanide's 4f shell in the core, it uses pslibrary's PAW files with an added f projector. That projector was set by agreement with VASP, so a repeat in VASP isn't wholly independent.", "warnings": ["The 4f electrons of Gd are held in the core, as for a trivalent atom, by pslibrary's PAW files with an added f projector that was set by agreement with VASP.", "Nothing tests how far the two crystals would react in time, or whether this interface could be grown. Other faces, endings or oxygen contents can give very different values."], "caution": "Some of these results are doubtful; see the notes after them.", "substrate": {"formula": "Gd2Ti2O7", "space_group": "Fd-3m", "lattice_lengths_A": [10.132, 10.132, 10.132], "face": "(110)", "cells_in_the_ending": 1, "outer_planes_before_relaxing": "O₂, GdTi at 0.3 Å, O₂ at 0.7 Å, Gd₂Ti₂O₆ at 2.1 Å (the cut goes through a plane of O₄, and leaves it partly filled, with O₂)", "on_the_relaxed_bare_face": "each element's outermost atom lies at a depth of 0.0 Å for O, 0.3 Å for Gd and 0.4 Å for Ti", "hse06_gap_eV": 4.49, "r2scan_rvv10_gap_without_spin_orbit_coupling_eV": 3.29, "spin_orbit_coupling_included": true, "bare_ionisation_energy_eV": 6.95, "bare_electron_affinity_eV": 2.46}, "film": {"formula": "MoGe2", "space_group": "Pnma", "lattice_lengths_A": [6.334, 3.451, 8.56], "face": "(101)", "cells_in_the_ending": 1, "outer_planes_before_relaxing": "MoGe, Ge at 0.6 Å, Ge at 1.3 Å, MoGe at 1.8 Å", "on_the_relaxed_bare_face": "each element's outermost atom lies at a depth of 0.0 Å for Mo and 0.2 Å for Ge", "note": "The lattice lengths are the unstrained crystal's, and the bare levels the strained film's.", "bare_work_function_eV": 4.51}, "fit": "2 cells of MoGe₂(101) on 1 of Gd₂Ti₂O₇(110), with [010] along [1-10], in 72.6 Å² and 204 atoms; the film is strained by +3.8% and −4.9% in the plane and +0.4% along its normal", "values": {"electron_barrier_eV": 0.96, "hole_barrier_eV": 3.53, "work_of_separation_J_per_m2": 1.22, "shortest_distance_across_A": 2.0, "interface_dipole_eV": 1.1}, "standard_errors": {}, "definitions": {"electron_barrier_eV": "The substrate's conduction edge less the Fermi level.", "hole_barrier_eV": "The Fermi level less the substrate's valence edge.", "work_of_separation_J_per_m2": "The energy to part the interface into two relaxed slabs, with the film still strained.", "shortest_distance_across_A": "The shortest distance between an atom of the substrate and one of the film.", "interface_dipole_eV": "How far joining raises the film's levels against the substrate's, from where a common vacuum level puts them."}, "search": ["the learned potential PET-MAD, with D3's dispersion, relaxed 48 placings of 3 pairs of endings, and has a work of separation of 1.46 J/m² for this one", "Gd₂Ti₂O₇ ends, before relaxing and in one cell of its face, in O₂, GdTi at 0.3 Å, O₂ at 0.7 Å, Gd₂Ti₂O₆ at 2.1 Å (the cut goes through a plane of O₄, and leaves it partly filled, with O₂)", "MoGe₂ ends, before relaxing and in one cell of its face, in MoGe, Ge at 0.6 Å, Ge at 1.3 Å, MoGe at 1.8 Å", "the potential has no spin, and was given Y in place of Gd"], "other_endings": ["in the same DFT with MoGe₂ ending in Ge, MoGe at 0.5 Å, MoGe at 1.3 Å, Ge at 1.8 Å, which ranks 0.10 J/m² behind: electron barrier 1.02 eV, hole barrier 3.47 eV, dipole +1.25 eV and work of separation 1.29 J/m², with a bare work function of 4.73 eV for MoGe₂ and Mo–O nearest across (its joined cell's furthest atom, of O, moved 0.49 Å)", "in the same DFT with MoGe₂ ending in Ge, MoGe at 0.6 Å, MoGe at 1.4 Å, Ge at 2.0 Å, which ranks 0.21 J/m² behind: electron barrier 0.78 eV, hole barrier 3.71 eV, dipole +1.39 eV and work of separation 1.18 J/m², with a bare work function of 4.62 eV for MoGe₂ and Mo–O nearest across (its joined cell's furthest atom, of O, moved 0.64 Å)"], "bonding": "shortest distance across 2.00 Å (Mo–O, the film's atom first); contacts within 1.17 times their covalent radii and 0.7 Å of both atoms' shortest: Mo–O 2.8 per nm² at 2.00 Å, Ge–Gd 2.8 per nm² at 3.40 Å", "structure": {"cell_A": [[7.165, 0.0, 0.0], [0.0, 10.132, 0.0], [0.0, 0.0, 51.2]], "symbols": "O O Gd Ti O O Gd Gd Ti Ti O O O O O O O O O O Gd Gd Ti Ti O O O O Gd Gd Ti Ti O O O O O O O O O O Gd Gd Ti Ti O O O O Gd Gd Ti Ti O O O O O O O O O O Gd Gd Ti Ti O O O O Gd Gd Ti Ti O O O O O O O O O O Gd Gd Ti Ti O O O O Gd Gd Ti Ti O O O O O O O O O O Gd Gd Ti Ti O O O O Gd Gd Ti Ti O O O O O O O O Gd Ti O O Ge Mo Ge Ge Ge Mo Mo Ge Ge Ge Mo Ge Ge Mo Ge Ge Ge Mo Mo Ge Ge Ge Mo Ge Ge Mo Ge Ge Ge Mo Mo Ge Ge Ge Mo Ge Ge Mo Ge Ge Ge Mo Mo Ge Ge Ge Mo Ge Ge Mo Ge Ge Ge Mo Mo Ge Ge Ge Mo Ge Ge Mo Ge Ge Ge Mo Mo Ge Ge Ge Mo Ge", "substrate_atoms": 132, "positions_from_the_learned_potential_A": [[2.02, 7.67, 6.61], [5.14, 7.67, 6.6], [7.16, 9.12, 6.93], [3.58, 8.65, 6.96], [5.0, 0.04, 7.14], [2.17, 0.04, 7.14], [5.36, 6.44, 8.58], [1.81, 6.44, 8.58], [5.28, 1.11, 8.63], [1.88, 1.1, 8.64], [7.16, 7.86, 8.61], [3.58, 5.24, 8.55], [3.58, 1.97, 8.54], [0.0, 0.84, 8.27], [3.58, 8.11, 8.67], [7.16, 4.92, 8.48], [5.14, 10.13, 10.07], [5.71, 2.63, 9.86], [1.45, 2.63, 9.86], [2.02, 10.12, 10.07], [3.58, 3.73, 10.05], [0.0, 8.75, 10.56], [3.58, 8.81, 10.53], [0.0, 3.93, 10.04], [2.13, 7.63, 10.71], [1.45, 5.11, 10.67], [5.72, 5.11, 10.67], [5.04, 7.63, 10.72], [1.73, 1.42, 12.13], [5.43, 1.41, 12.13], [1.81, 6.25, 12.14], [5.38, 6.26, 12.15], [3.58, 2.61, 12.06], [7.16, 0.07, 12.18], [7.16, 7.16, 12.16], [3.58, 5.59, 12.18], [7.16, 3.01, 12.12], [3.58, 9.74, 12.12], [1.46, 5.07, 13.58], [2.12, 7.6, 13.58], [5.04, 7.6, 13.58], [5.7, 5.07, 13.58], [0.0, 8.87, 13.91], [3.58, 3.8, 13.91], [0.0, 3.8, 13.91], [3.58, 8.87, 13.91], [5.7, 2.53, 14.24], [5.04, 0.0, 14.24], [2.12, 0.0, 14.24], [1.46, 2.53, 14.24], [5.37, 6.33, 15.7], [1.79, 6.33, 15.7], [5.37, 1.27, 15.7], [1.79, 1.27, 15.7], [0.0, 7.6, 15.7], [3.58, 5.07, 15.7], [3.58, 2.07, 15.7], [0.0, 0.47, 15.7], [3.58, 8.07, 15.7], [0.0, 4.6, 15.7], [5.04, 0.0, 17.16], [5.7, 2.53, 17.16], [1.46, 2.53, 17.16], [2.12, 0.0, 17.16], [3.58, 3.8, 17.49], [0.0, 8.87, 17.49], [3.58, 8.87, 17.49], [0.0, 3.8, 17.49], [2.12, 7.6, 17.82], [1.46, 5.07, 17.82], [5.7, 5.07, 17.82], [5.04, 7.6, 17.82], [1.79, 1.27, 19.28], [5.37, 1.27, 19.28], [1.79, 6.33, 19.28], [5.37, 6.33, 19.28], [3.58, 2.53, 19.28], [0.0, 0.0, 19.28], [0.0, 7.13, 19.28], [3.58, 5.53, 19.28], [0.0, 3.0, 19.28], [3.58, 9.66, 19.28], [1.46, 5.07, 20.74], [2.12, 7.6, 20.74], [5.04, 7.6, 20.74], [5.7, 5.07, 20.74], [0.0, 8.87, 21.07], [3.58, 3.8, 21.07], [0.0, 3.8, 21.07], [3.58, 8.87, 21.07], [5.7, 2.53, 21.4], [5.04, 0.0, 21.4], [2.12, 0.0, 21.4], [1.46, 2.53, 21.4], [5.32, 6.45, 22.78], [1.83, 6.44, 22.76], [5.4, 1.2, 22.8], [1.8, 1.21, 22.79], [7.16, 7.65, 22.92], [3.58, 5.11, 22.81], [3.58, 2.09, 22.84], [0.0, 0.52, 22.82], [3.58, 8.06, 22.89], [0.0, 4.67, 22.89], [5.04, 0.03, 24.3], [5.72, 2.57, 24.29], [1.45, 2.57, 24.29], [2.12, 0.03, 24.31], [3.59, 3.68, 24.45], [0.01, 8.8, 24.89], [3.58, 9.03, 24.88], [0.0, 3.74, 24.48], [2.12, 7.7, 25.14], [1.62, 5.07, 24.93], [5.55, 5.07, 24.92], [5.04, 7.7, 25.13], [1.81, 1.34, 26.33], [5.36, 1.34, 26.33], [1.74, 6.23, 26.29], [5.43, 6.24, 26.29], [3.58, 2.83, 26.43], [0.0, 0.17, 26.41], [0.0, 7.01, 26.45], [3.58, 6.04, 26.87], [0.0, 3.09, 26.37], [3.58, 9.99, 26.47], [1.4, 5.01, 27.79], [5.76, 5.01, 27.79], [3.58, 4.14, 28.18], [0.0, 3.79, 28.01], [5.57, 2.43, 28.36], [1.6, 2.43, 28.37], [1.81, 7.14, 44.6], [0.02, 5.39, 44.51], [0.02, 2.84, 43.99], [1.81, 9.98, 43.48], [1.81, 4.36, 43.0], [0.01, 8.14, 42.94], [1.81, 2.06, 42.05], [0.02, 5.8, 41.96], [0.02, 0.22, 41.67], [1.81, 7.52, 41.01], [1.8, 4.81, 40.34], [0.01, 2.86, 40.27], [1.81, 0.65, 39.65], [0.01, 8.84, 39.55], [0.01, 6.14, 38.95], [1.81, 3.29, 38.28], [1.8, 7.87, 37.93], [0.01, 1.47, 37.83], [1.81, 5.55, 36.98], [0.01, 9.29, 36.89], [0.01, 3.74, 36.54], [1.81, 0.88, 35.87], [1.8, 8.32, 35.27], [0.01, 6.38, 35.17], [1.8, 4.17, 34.57], [0.01, 2.22, 34.47], [0.01, 9.66, 33.82], [1.82, 6.81, 33.14], [1.8, 1.25, 32.85], [0.02, 4.98, 32.77], [1.8, 9.05, 31.89], [0.02, 2.69, 31.78], [0.02, 7.19, 31.33], [1.82, 4.42, 30.9], [1.76, 1.72, 30.16], [0.01, 10.05, 30.28], [5.39, 7.14, 44.6], [3.6, 5.39, 44.51], [3.6, 2.84, 43.99], [5.39, 9.98, 43.48], [5.39, 4.36, 43.0], [3.6, 8.14, 42.94], [5.39, 2.06, 42.05], [3.6, 5.8, 41.96], [3.6, 0.22, 41.67], [5.39, 7.52, 41.01], [5.39, 4.81, 40.34], [3.6, 2.86, 40.27], [5.39, 0.65, 39.65], [3.6, 8.84, 39.55], [3.6, 6.14, 38.95], [5.39, 3.29, 38.28], [5.39, 7.87, 37.93], [3.6, 1.47, 37.83], [5.39, 5.55, 36.98], [3.6, 9.29, 36.89], [3.6, 3.74, 36.54], [5.39, 0.88, 35.87], [5.39, 8.32, 35.27], [3.6, 6.38, 35.18], [5.39, 4.17, 34.57], [3.6, 2.21, 34.46], [3.6, 9.66, 33.82], [5.37, 6.82, 33.14], [5.39, 1.25, 32.85], [3.6, 4.96, 32.8], [5.39, 9.05, 31.89], [3.6, 2.67, 31.76], [3.6, 7.17, 31.27], [5.38, 4.41, 30.9], [5.42, 1.73, 30.16], [3.6, 0.01, 30.33]], "relaxed_positions_A": [[2.02, 7.67, 6.61], [5.14, 7.67, 6.6], [7.16, 9.12, 6.93], [3.58, 8.65, 6.96], [5.0, 0.04, 7.14], [2.17, 0.04, 7.14], [5.36, 6.44, 8.58], [1.81, 6.44, 8.58], [5.28, 1.11, 8.63], [1.88, 1.1, 8.64], [7.16, 7.86, 8.61], [3.58, 5.24, 8.55], [3.58, 1.97, 8.54], [0.0, 0.84, 8.27], [3.58, 8.11, 8.67], [7.16, 4.92, 8.48], [5.14, 10.13, 10.07], [5.71, 2.63, 9.86], [1.45, 2.63, 9.86], [2.02, 10.12, 10.07], [3.58, 3.73, 10.05], [0.0, 8.75, 10.56], [3.58, 8.81, 10.53], [0.0, 3.93, 10.04], [2.13, 7.63, 10.71], [1.45, 5.11, 10.67], [5.72, 5.11, 10.67], [5.04, 7.63, 10.72], [1.73, 1.42, 12.13], [5.43, 1.41, 12.13], [1.81, 6.25, 12.14], [5.38, 6.26, 12.15], [3.58, 2.61, 12.06], [7.16, 0.07, 12.18], [7.16, 7.16, 12.16], [3.58, 5.59, 12.18], [7.16, 3.01, 12.12], [3.58, 9.74, 12.12], [1.46, 5.07, 13.58], [2.12, 7.6, 13.58], [5.04, 7.6, 13.58], [5.7, 5.07, 13.58], [0.0, 8.87, 13.91], [3.58, 3.8, 13.91], [0.0, 3.8, 13.91], [3.58, 8.87, 13.91], [5.7, 2.53, 14.24], [5.04, 0.0, 14.24], [2.12, 0.0, 14.24], [1.46, 2.53, 14.24], [5.37, 6.33, 15.7], [1.79, 6.33, 15.7], [5.37, 1.27, 15.7], [1.79, 1.27, 15.7], [0.0, 7.6, 15.7], [3.58, 5.07, 15.7], [3.58, 2.07, 15.7], [0.0, 0.47, 15.7], [3.58, 8.07, 15.7], [0.0, 4.6, 15.7], [5.04, 0.0, 17.16], [5.7, 2.53, 17.16], [1.46, 2.53, 17.16], [2.12, 0.0, 17.16], [3.58, 3.8, 17.49], [0.0, 8.87, 17.49], [3.58, 8.87, 17.49], [0.0, 3.8, 17.49], [2.12, 7.6, 17.82], [1.46, 5.07, 17.82], [5.7, 5.07, 17.82], [5.04, 7.6, 17.82], [1.79, 1.27, 19.28], [5.37, 1.27, 19.28], [1.79, 6.33, 19.28], [5.37, 6.33, 19.28], [3.58, 2.53, 19.28], [0.0, 0.0, 19.28], [0.0, 7.13, 19.28], [3.58, 5.53, 19.28], [0.0, 3.0, 19.28], [3.58, 9.66, 19.28], [1.46, 5.07, 20.74], [2.12, 7.6, 20.74], [5.04, 7.6, 20.74], [5.7, 5.07, 20.74], [0.0, 8.87, 21.07], [3.58, 3.8, 21.07], [0.0, 3.8, 21.07], [3.58, 8.87, 21.07], [5.7, 2.53, 21.4], [5.04, 0.0, 21.4], [2.12, 0.0, 21.4], [1.46, 2.53, 21.4], [5.33, 6.45, 22.87], [1.84, 6.45, 22.87], [5.38, 1.19, 22.84], [1.78, 1.19, 22.84], [7.16, 7.67, 22.93], [3.58, 5.11, 22.84], [3.58, 2.05, 22.84], [0.0, 0.53, 22.8], [3.58, 8.08, 22.86], [0.0, 4.62, 22.89], [5.05, -0.01, 24.29], [5.72, 2.52, 24.29], [1.45, 2.52, 24.29], [2.12, -0.01, 24.29], [3.58, 3.65, 24.48], [0.0, 8.75, 24.94], [3.58, 8.95, 24.89], [0.0, 3.71, 24.55], [2.12, 7.63, 25.09], [1.58, 5.02, 24.96], [5.59, 5.02, 24.96], [5.04, 7.63, 25.09], [1.8, 1.31, 26.36], [5.37, 1.31, 26.36], [1.72, 6.16, 26.37], [5.45, 6.16, 26.37], [3.58, 2.78, 26.45], [0.0, 0.1, 26.5], [0.0, 6.99, 26.47], [3.58, 5.97, 26.82], [0.0, 3.01, 26.38], [3.58, 9.91, 26.46], [1.39, 4.98, 27.8], [5.78, 4.98, 27.8], [3.58, 4.07, 28.24], [0.0, 3.63, 28.15], [5.54, 2.45, 28.35], [1.63, 2.45, 28.35], [1.8, 7.29, 44.8], [0.01, 5.53, 44.71], [0.01, 2.99, 44.19], [1.8, 10.13, 43.68], [1.8, 4.51, 43.2], [0.01, 8.28, 43.14], [1.8, 2.2, 42.25], [0.01, 5.94, 42.16], [0.01, 0.37, 41.87], [1.8, 7.66, 41.21], [1.8, 4.96, 40.54], [0.01, 3.0, 40.47], [1.8, 0.8, 39.85], [0.01, 8.99, 39.75], [0.01, 6.29, 39.15], [1.8, 3.43, 38.48], [1.8, 8.01, 38.13], [0.01, 1.62, 38.03], [1.8, 5.7, 37.18], [0.01, 9.44, 37.09], [0.01, 3.89, 36.73], [1.8, 1.03, 36.07], [1.8, 8.49, 35.44], [0.01, 6.54, 35.36], [1.8, 4.36, 34.75], [0.01, 2.4, 34.66], [0.01, 9.86, 34.06], [1.8, 7.03, 33.3], [1.8, 1.45, 33.04], [0.01, 5.2, 32.96], [1.81, 9.27, 32.1], [0.01, 2.89, 32.0], [0.01, 7.44, 31.43], [1.79, 4.58, 31.08], [1.73, 2.01, 30.29], [0.01, 10.33, 30.62], [5.38, 7.29, 44.8], [3.59, 5.53, 44.71], [3.6, 2.99, 44.19], [5.38, 10.13, 43.68], [5.38, 4.51, 43.2], [3.59, 8.28, 43.14], [5.38, 2.2, 42.25], [3.59, 5.94, 42.16], [3.59, 0.37, 41.87], [5.38, 7.66, 41.21], [5.38, 4.96, 40.54], [3.59, 3.0, 40.47], [5.38, 0.8, 39.85], [3.59, 8.99, 39.75], [3.59, 6.29, 39.15], [5.38, 3.43, 38.48], [5.38, 8.01, 38.13], [3.59, 1.62, 38.03], [5.38, 5.7, 37.18], [3.59, 9.44, 37.09], [3.59, 3.89, 36.73], [5.38, 1.03, 36.07], [5.38, 8.49, 35.44], [3.59, 6.53, 35.36], [5.38, 4.36, 34.75], [3.59, 2.4, 34.65], [3.59, 9.86, 34.06], [5.38, 7.03, 33.3], [5.38, 1.45, 33.04], [3.59, 5.19, 32.95], [5.37, 9.27, 32.1], [3.59, 2.88, 31.93], [3.59, 7.44, 31.44], [5.39, 4.58, 31.08], [5.45, 2.01, 30.29], [3.59, 0.31, 30.62]], "largest_force_eV_per_A": 0.258}, "notes_on_the_results": {"warnings": ["Gd₂Ti₂O₇'s bare levels, and so the dipole, are those of its partly filled plane, and may be far from a real surface's. So may the line-up, where the crystals hardly bond.", "Relaxation hadn't settled in the joined cell (0.26 eV/Å)."]}, "run_times": ["structure search with the learned potential PET-MAD and D3 (204 atoms): 605 s on 16 vCPUs (Intel Xeon).", "r²SCAN+rVV10 potentials and edges of a bulk crystal in our DFT code (22 atoms): 9 s on 16 vCPUs (AMD EPYC).", "HSE06 band edges of a bulk crystal in our DFT code (22 atoms): 91 s on 60 vCPUs (AMD EPYC).", "r²SCAN+rVV10 relaxation of a slab in our DFT code, 9 runs (132 to 204 atoms): 351 to 9,168 s each on 16 vCPUs (AMD EPYC, Intel Xeon).", "r²SCAN+rVV10 single point of a slab in our DFT code, 3 runs (204 atoms): 2,082 to 2,981 s each on 60 vCPUs (AMD EPYC, Intel Xeon).", "r²SCAN+rVV10 single point of a slab in our DFT code (132 atoms): 883 s on 16 vCPUs (AMD EPYC).", "r²SCAN+rVV10 relaxation of a slab in our DFT code, 3 runs (72 atoms): 72 to 224 s each on 16 vCPUs (AMD EPYC, Intel Xeon).", "r²SCAN+rVV10 single point of a slab in our DFT code, 3 runs (72 atoms): 114 to 294 s each on 16 vCPUs (Intel Xeon)."]}